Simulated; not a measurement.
{"series": "Ordered monolayers: R–SO₃H → RSO₃* + ½ H₂; bare Cu(100); 4.51 molecules per nm²", "what_changes": "the tail", "about": "These values are gathered from the members' own records, and the series may have further members that aren't given here. A pair of members is compared in the methods that have both. The methods disagree on it if two put it in opposite orders, each by more than any stated margin, and it's otherwise too close to tell if one is within that margin. Signs are counted likewise. A percentage is null where the mean size is within the margin. Agreement between methods doesn't show that they're right.", "quantities": [{"quantity": "the energy of the equation, per molecule, in eV", "methods_and_checks": ["Plane-wave PAW DFT in VASP 6.6.1, at 0 K with no vibrations. rev-vdW-DF2 relaxed the structures, and r²SCAN+rVV10, optB88-vdW and BEEF-vdW are single points on those. These calculations missed our marks against measured monolayers, as their changes of work function are off by 69 to 87%, mostly too negative, and their energies are unchecked. A second, harder search of 55 random layers found a packing over 0.1 eV lower for 3 of them, by up to 0.3 eV (16%). It moved their changes of work function, which depend strongly on the packing, by about 0.14 eV (12%) on average, and by up to 1.6 eV."], "members": [{"member": "R = butyl", "rev-vdW-DF2": -1.61, "r²SCAN+rVV10": -1.98, "optB88-vdW": -1.89, "BEEF-vdW": -1.23}, {"member": "R = phenyl", "rev-vdW-DF2": -1.63, "r²SCAN+rVV10": -2.02, "optB88-vdW": -1.91, "BEEF-vdW": -1.21}, {"member": "R = dodecyl", "rev-vdW-DF2": -2.31, "r²SCAN+rVV10": -2.67, "optB88-vdW": -2.85, "BEEF-vdW": -1.88}, {"member": "R = octadecyl", "rev-vdW-DF2": -2.83, "r²SCAN+rVV10": -3.17, "optB88-vdW": -3.6, "BEEF-vdW": -2.37}], "agreement": {"margin": 0.1, "all methods": {"on_each_member's_sign": {"agree": 4, "disagree": 0}, "on_each_pair's_order": {"agree": 5, "disagree": 0, "too_close_to_tell": 1}}, "r²SCAN+rVV10 against rev-vdW-DF2": {"on_each_member's_sign": {"agree": 4, "disagree": 0}, "on_each_pair's_order": {"agree": 5, "disagree": 0, "too_close_to_tell": 1}, "mean_difference": -0.365, "mean_absolute_difference_as_percent_of_the_mean_size": 17.4, "mean_absolute_difference_in_changes_between_members_as_percent_of_their_mean_size": 3.7}, "optB88-vdW against rev-vdW-DF2": {"on_each_member's_sign": {"agree": 4, "disagree": 0}, "on_each_pair's_order": {"agree": 5, "disagree": 0, "too_close_to_tell": 1}, "mean_difference": -0.467, "mean_absolute_difference_as_percent_of_the_mean_size": 22.3, "mean_absolute_difference_in_changes_between_members_as_percent_of_their_mean_size": 39.9}, "BEEF-vdW against rev-vdW-DF2": {"on_each_member's_sign": {"agree": 4, "disagree": 0}, "on_each_pair's_order": {"agree": 5, "disagree": 0, "too_close_to_tell": 1}, "mean_difference": 0.423, "mean_absolute_difference_as_percent_of_the_mean_size": 20.2, "mean_absolute_difference_in_changes_between_members_as_percent_of_their_mean_size": 5.8}}}, {"quantity": "the change of work function, in eV", "methods_and_checks": ["Plane-wave PAW DFT in VASP 6.6.1, at 0 K with no vibrations. rev-vdW-DF2 relaxed the structures, and r²SCAN+rVV10, optB88-vdW and BEEF-vdW are single points on those. These calculations missed our marks against measured monolayers, as their changes of work function are off by 69 to 87%, mostly too negative, and their energies are unchecked. A second, harder search of 55 random layers found a packing over 0.1 eV lower for 3 of them, by up to 0.3 eV (16%). It moved their changes of work function, which depend strongly on the packing, by about 0.14 eV (12%) on average, and by up to 1.6 eV."], "members": [{"member": "R = butyl", "rev-vdW-DF2": -1.21, "r²SCAN+rVV10": -1.23, "optB88-vdW": -1.16, "BEEF-vdW": -1.01}, {"member": "R = phenyl", "rev-vdW-DF2": -1.97, "r²SCAN+rVV10": -2.04, "optB88-vdW": -1.98, "BEEF-vdW": -1.8}, {"member": "R = dodecyl", "rev-vdW-DF2": -1.17, "r²SCAN+rVV10": -1.19, "optB88-vdW": -1.18, "BEEF-vdW": -0.97}, {"member": "R = octadecyl", "rev-vdW-DF2": -1.17, "r²SCAN+rVV10": -1.2, "optB88-vdW": -1.14, "BEEF-vdW": -0.98}], "agreement": {"margin": 0.3, "all methods": {"on_each_member's_sign": {"agree": 4, "disagree": 0}, "on_each_pair's_order": {"agree": 3, "disagree": 0, "too_close_to_tell": 3}}, "r²SCAN+rVV10 against rev-vdW-DF2": {"on_each_member's_sign": {"agree": 4, "disagree": 0}, "on_each_pair's_order": {"agree": 3, "disagree": 0, "too_close_to_tell": 3}, "mean_difference": -0.035, "mean_absolute_difference_as_percent_of_the_mean_size": 2.5, "mean_absolute_difference_in_changes_between_members_as_percent_of_their_mean_size": 6.6}, "optB88-vdW against rev-vdW-DF2": {"on_each_member's_sign": {"agree": 4, "disagree": 0}, "on_each_pair's_order": {"agree": 3, "disagree": 0, "too_close_to_tell": 3}, "mean_difference": 0.015, "mean_absolute_difference_as_percent_of_the_mean_size": 1.8, "mean_absolute_difference_in_changes_between_members_as_percent_of_their_mean_size": 9.0}, "BEEF-vdW against rev-vdW-DF2": {"on_each_member's_sign": {"agree": 4, "disagree": 0}, "on_each_pair's_order": {"agree": 3, "disagree": 0, "too_close_to_tell": 3}, "mean_difference": 0.19, "mean_absolute_difference_as_percent_of_the_mean_size": 13.8, "mean_absolute_difference_in_changes_between_members_as_percent_of_their_mean_size": 4.1}}}]}